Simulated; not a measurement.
{"material": "P-4m2 CdZnTe₂(112) [zincblende (110)] on R3m ZrCl₂(0001)", "family": "junctions of semiconductors and insulators", "design": {"substrate": "ZrCl2", "film": "CdZnTe2", "fit": 1}, "method": "One abrupt interface between two stoichiometric slabs in vacuum, at 0 K, with the film strained to the substrate. Indices are on the axes of each space group's standard setting. Each crystal was relaxed beforehand in r²SCAN+rVV10 in VASP. The learned potential PET-MAD ranked its faces and endings, and with D3 chose the arrangement, and but for magnetic metals and some other magnets set the film's thinning and inner displacements and each slab's far face, which DFT holds as they are. r²SCAN+rVV10 in our DFT code (PAW, 480 eV, dipole correction) relaxed up to 6 Å on each side of the interface, and the same atoms of each slab alone, for up to three pairs of endings. The values are those of the pair with the highest work of separation less the cost of its two cuts, which is the potential's less what the bare slabs gain in DFT. Band edges are those of the unstrained bulk crystals in HSE06, plus any spin–orbit shift from r²SCAN in VASP, lined up by the atoms' potentials in each slab's middle, and followed to the interface along any field there.", "check_against_measurements": {"summary": "The valence offsets were compared with published measurements on 103 pairs, whatever face was measured, and the conduction offsets on 40, many of them derived from measured gaps. They were 0.91 and 0.93 eV off (root mean square). Half of the valence offsets were within 0.38 eV, but 19 missed by over 1 eV, and the worst by 3.9 eV. Sorted afterwards, those with a face that is said to be made neutral by a partly filled plane, or with a warning of a field, did no better than predicting no change, and those with a gap of over 6 eV were about 1.2 eV off. The work and the dipole are unchecked. About a fifth of the library was added after this comparison: most of its magnets, ordered alloys and semimetals, every crystal of over 24 atoms, and those with Pr, Nd or a noble gas.", "properties": {"valence offset": {"bar": "missed, with a mean error in a change of 0.92 eV, against a bar of 0.35 and 1.76 for predicting no change", "least_change_taken_as_resolved": "0.95 eV"}, "conduction offset": {"bar": "missed, with a mean error in a change of 0.70 eV, against a bar of 0.35 and 1.42 for predicting no change", "least_change_taken_as_resolved": "0.95 eV"}}}, "known_limit": "Our DFT code often warns that a k-mesh, which is shifted off Γ, lacks the crystal's symmetry. For 107 bulk crystals with that warning, the HSE06 gaps were within 0.1 eV of VASP's. Its effect on the slabs is untested.", "warnings": ["CdZnTe₂ is a small ordered cell, which stands for a crystal whose mixed atoms are usually disordered. Its gap and band edges may differ from a random one's by a few tenths of an eV.", "Nothing tests how far the two crystals would react in time, or whether this interface could be grown. Other faces, endings or oxygen contents can give very different values."], "substrate": {"formula": "ZrCl2", "space_group": "R3m", "lattice_lengths_A": [3.389, 3.389, 19.423], "face": "(0001)", "cells_in_the_ending": 1, "outer_planes_before_relaxing": "Cl, Zr at 1.7 Å", "on_the_relaxed_bare_face": "each element's outermost atom lies at a depth of 0.0 Å for Cl and 1.7 Å for Zr", "hse06_gap_eV": 1.37, "r2scan_rvv10_gap_without_spin_orbit_coupling_eV": 1.02, "spin_orbit_coupling_included": true, "bare_ionisation_energy_eV": 4.35, "bare_electron_affinity_eV": 2.99}, "film": {"formula": "CdZnTe2", "space_group": "P-4m2", "lattice_lengths_A": [4.431, 4.431, 6.381], "face": "(112)", "cells_in_the_ending": 1, "outer_planes_before_relaxing": "CdZnTe₂, CdZnTe₂ at 2.3 Å", "on_the_relaxed_bare_face": "each element's outermost atom lies at a depth of 0.0 Å for Te, 0.9 Å for Cd and 0.9 Å for Zn", "note": "The lattice lengths are the unstrained crystal's, and the bare levels the strained film's.", "hse06_gap_eV": 1.53, "r2scan_rvv10_gap_without_spin_orbit_coupling_eV": 1.36, "spin_orbit_coupling_included": true, "bare_ionisation_energy_eV": 5.35, "bare_electron_affinity_eV": 3.82}, "fit": "2 cells of CdZnTe₂(112) on 11 of ZrCl₂(0001), with [11-1] along [41-50], in 109.4 Å² and 212 atoms; the film is strained by +1.8% and −4.1% in the plane and +1.3% along its normal", "values": {"valence_offset_eV": -0.9, "conduction_offset_eV": -0.74, "work_of_separation_J_per_m2": 0.17, "shortest_distance_across_A": 3.65, "interface_dipole_eV": 0.09, "alignment": "staggered (type II), with the lower conduction edge in CdZnTe₂ and the higher valence edge in ZrCl₂"}, "standard_errors": {}, "definitions": {"valence_offset_eV": "The film's valence edge less the substrate's.", "conduction_offset_eV": "The film's conduction edge less the substrate's.", "work_of_separation_J_per_m2": "The energy to part the interface into two relaxed slabs, with the film still strained.", "shortest_distance_across_A": "The shortest distance between an atom of the substrate and one of the film.", "interface_dipole_eV": "How far joining raises the film's levels against the substrate's, from where a common vacuum level puts them."}, "search": ["the learned potential PET-MAD, with D3's dispersion, relaxed 32 placings, and has a work of separation of 0.17 J/m² for this one", "ZrCl₂ ends, before relaxing and in one cell of its face, in Cl, Zr at 1.7 Å", "CdZnTe₂ ends, before relaxing and in one cell of its face, in CdZnTe₂, CdZnTe₂ at 2.3 Å", "CdZnTe₂'s indices are on its ordered cell's axes, and its (112) is the (110) face of its parent zincblende"], "other_endings": [], "bonding": "shortest distance across 3.65 Å (Te–Cl, the film's atom first); contacts within 1.17 times their covalent radii and 0.7 Å of both atoms' shortest: none", "structure": {"cell_A": [[-1.694, 8.805, 0.0], [-11.861, -2.935, 0.0], [0.0, 0.0, 60.48]], "symbols": "Cl Zr Cl Cl Zr Cl Cl Zr Cl Cl Zr Cl Cl Zr Cl Cl Zr Cl Cl Zr Cl Cl Zr Cl Cl Zr Cl Cl Zr Cl Cl Zr Cl Cl Zr Cl Cl Zr Cl Cl Zr Cl Cl Zr Cl Cl Zr Cl Cl Zr Cl Cl Zr Cl Cl Zr Cl Cl Zr Cl Cl Zr Cl Cl Zr Cl Cl Zr Cl Cl Zr Cl Cl Zr Cl Cl Zr Cl Cl Zr Cl Cl Zr Cl Cl Zr Cl Cl Zr Cl Cl Zr Cl Cl Zr Cl Cl Zr Cl Cl Zr Cl Cl Zr Cl Cl Zr Cl Cl Zr Cl Cl Zr Cl Cl Zr Cl Cl Zr Cl Cl Zr Cl Cl Zr Cl Cl Zr Cl Cl Zr Cl Te Cd Zn Te Te Cd Zn Te Te Cd Zn Te Te Cd Zn Te Te Cd Zn Te Te Cd Zn Te Te Cd Zn Te Te Cd Zn Te Te Cd Zn Te Te Cd Zn Te Te Cd Zn Te Te Cd Zn Te Te Cd Zn Te Te Cd Zn Te Te Cd Zn Te Te Cd Zn Te Te Cd Zn Te Te Cd Zn Te Te Cd Zn Te Te Cd Zn Te", "substrate_atoms": 132, "positions_from_the_learned_potential_A": [[-8.47, 0.98, 6.68], [-8.47, 2.93, 8.4], [-8.47, 0.98, 10.11], [-8.47, 2.93, 13.13], [-10.17, 1.96, 14.85], [-10.17, 0.0, 16.56], [-10.17, 1.96, 19.61], [-8.47, 0.98, 21.32], [-10.17, 1.96, 23.03], [-8.46, 0.98, 26.06], [-8.46, 2.94, 27.78], [-8.47, 0.97, 29.47], [-10.17, 3.91, 6.68], [-10.17, 5.87, 8.4], [-10.17, 3.91, 10.11], [-10.17, 5.87, 13.13], [-11.86, 4.89, 14.85], [-11.86, 2.93, 16.56], [-11.86, 4.89, 19.61], [-10.17, 3.91, 21.32], [-11.86, 4.89, 23.03], [-10.15, 3.92, 26.06], [-10.16, 5.87, 27.78], [-10.15, 3.91, 29.51], [-5.08, 0.98, 6.68], [-5.08, 2.93, 8.4], [-5.08, 0.98, 10.11], [-5.08, 2.93, 13.13], [-6.78, 1.96, 14.85], [-6.78, 0.0, 16.56], [-6.78, 1.96, 19.61], [-5.08, 0.98, 21.32], [-6.78, 1.96, 23.03], [-5.07, 0.98, 26.07], [-5.07, 2.94, 27.79], [-5.08, 0.98, 29.5], [-6.78, 3.91, 6.68], [-6.78, 5.87, 8.4], [-6.78, 3.91, 10.11], [-6.78, 5.87, 13.13], [-8.47, 4.89, 14.85], [-8.47, 2.93, 16.56], [-8.47, 4.89, 19.61], [-6.78, 3.91, 21.32], [-8.47, 4.89, 23.03], [-6.76, 3.92, 26.07], [-6.77, 5.87, 27.79], [-6.77, 3.91, 29.51], [-8.47, 6.85, 6.68], [-6.78, 0.0, 8.4], [-8.47, 6.85, 10.11], [-6.78, -0.0, 13.13], [-8.47, -0.98, 14.85], [-10.17, 5.87, 16.56], [-8.47, -0.98, 19.61], [-8.47, 6.85, 21.32], [-8.47, -0.98, 23.03], [-8.46, 6.85, 26.06], [-6.77, 0.01, 27.77], [-8.47, 6.86, 29.48], [-1.69, 0.98, 6.68], [-1.7, 2.93, 8.4], [-1.69, 0.98, 10.11], [-1.69, 2.93, 13.13], [-3.39, 1.96, 14.85], [-3.39, 0.0, 16.56], [-3.39, 1.96, 19.61], [-1.69, 0.98, 21.32], [-3.39, 1.96, 23.03], [-1.69, 0.98, 26.07], [-1.69, 2.94, 27.79], [-1.68, 0.97, 29.5], [-3.39, 3.91, 6.68], [-3.39, 5.87, 8.4], [-3.39, 3.91, 10.11], [-3.39, 5.87, 13.13], [-5.08, 4.89, 14.85], [-5.08, 2.93, 16.56], [-5.08, 4.89, 19.61], [-3.39, 3.91, 21.32], [-5.08, 4.89, 23.03], [-3.38, 3.91, 26.07], [-3.38, 5.87, 27.79], [-3.38, 3.91, 29.51], [-5.08, 6.85, 6.68], [-3.39, 0.0, 8.4], [-5.08, 6.85, 10.11], [-3.39, -0.0, 13.13], [-5.08, -0.98, 14.85], [-6.78, 5.87, 16.56], [-5.08, -0.98, 19.61], [-5.08, 6.85, 21.32], [-5.08, -0.98, 23.03], [-5.07, 6.85, 26.07], [-3.38, -0.0, 27.79], [-5.07, 6.85, 29.51], [-10.17, -1.96, 6.68], [-10.17, 0.0, 8.4], [-10.17, -1.96, 10.11], [-10.17, -0.0, 13.13], [-11.86, -0.98, 14.85], [-11.86, -2.93, 16.56], [-11.86, -0.98, 19.61], [-10.17, -1.96, 21.32], [-11.86, -0.98, 23.03], [-10.16, -1.96, 26.06], [-10.16, -0.0, 27.77], [-10.16, -1.96, 29.51], [-11.86, 0.98, 6.68], [-11.86, 2.93, 8.4], [-11.86, 0.98, 10.11], [-11.86, 2.93, 13.13], [-1.69, 4.89, 14.85], [-1.69, 2.93, 16.56], [-1.69, 4.89, 19.61], [-11.86, 0.98, 21.32], [-1.69, 4.89, 23.03], [-11.85, 0.98, 26.06], [-11.84, 2.94, 27.77], [-11.84, 0.98, 29.49], [-1.69, 6.85, 6.68], [-0.0, 0.0, 8.4], [-1.69, 6.85, 10.11], [-1.69, 8.8, 13.13], [-3.39, 7.83, 14.85], [-3.39, 5.87, 16.56], [-3.39, 7.83, 19.61], [-1.69, 6.85, 21.32], [-3.39, 7.83, 23.03], [-1.69, 6.85, 26.06], [-13.55, 5.87, 27.78], [-1.68, 6.84, 29.48], [-10.64, 3.32, 53.8], [-9.11, 1.16, 52.99], [-9.94, 5.66, 52.94], [-9.99, -1.37, 53.65], [-8.02, 6.24, 51.31], [-11.96, 2.8, 51.37], [-11.18, -1.59, 51.31], [-7.15, 1.67, 51.11], [-9.74, -1.15, 49.1], [-9.49, 5.66, 49.0], [-8.66, 1.28, 48.98], [-10.58, 3.07, 48.89], [-7.2, 1.75, 46.82], [-11.18, -1.72, 46.73], [-12.04, 2.71, 46.72], [-8.03, 5.96, 46.63], [-10.58, 3.17, 44.55], [-8.63, 1.18, 44.47], [-9.49, 5.61, 44.45], [-9.72, -1.41, 44.36], [-8.03, 6.07, 42.29], [-12.01, 2.61, 42.2], [-11.18, -1.77, 42.19], [-7.17, 1.48, 42.1], [-9.72, -1.31, 40.02], [-9.46, 5.5, 39.94], [-8.63, 1.12, 39.92], [-10.55, 2.91, 39.83], [-7.21, 1.58, 37.72], [-11.17, -1.88, 37.71], [-12.02, 2.53, 37.69], [-8.03, 5.8, 37.54], [-10.54, 3.02, 35.53], [-8.56, 1.04, 35.26], [-9.47, 5.45, 35.32], [-9.7, -1.55, 35.34], [-8.26, 5.86, 33.02], [-12.48, 2.4, 33.66], [-11.63, -2.05, 33.7], [-7.14, 1.3, 32.86], [-4.71, 4.79, 53.8], [-3.18, 2.63, 52.99], [-4.01, 7.12, 52.94], [-4.06, 0.09, 53.65], [-2.09, 7.7, 51.31], [-6.03, 4.27, 51.37], [-5.25, -0.12, 51.31], [-1.22, 3.14, 51.11], [-3.81, 0.32, 49.1], [-3.56, 7.13, 49.0], [-2.73, 2.75, 48.98], [-4.65, 4.54, 48.89], [-1.27, 3.21, 46.82], [-5.25, -0.25, 46.73], [-6.11, 4.18, 46.72], [-2.1, 7.43, 46.63], [-4.65, 4.64, 44.55], [-2.7, 2.65, 44.47], [-3.56, 7.07, 44.45], [-3.79, 0.05, 44.36], [-2.1, 7.54, 42.29], [-6.08, 4.07, 42.2], [-5.25, -0.3, 42.19], [-1.24, 2.95, 42.1], [-3.79, 0.16, 40.02], [-3.53, 6.97, 39.94], [-2.7, 2.59, 39.92], [-4.62, 4.38, 39.83], [-1.27, 3.04, 37.73], [-5.27, -0.42, 37.74], [-6.1, 4.01, 37.69], [-2.07, 7.27, 37.56], [-4.59, 4.5, 35.57], [-2.63, 2.51, 35.28], [-3.54, 6.94, 35.35], [-3.77, -0.08, 35.39], [-2.38, 7.37, 33.03], [-6.48, 3.85, 33.68], [-5.66, -0.62, 33.73], [-1.28, 2.78, 32.83]], "relaxed_positions_A": [[-8.47, 0.98, 6.68], [-8.47, 2.93, 8.4], [-8.47, 0.98, 10.11], [-8.47, 2.93, 13.13], [-10.17, 1.96, 14.85], [-10.17, 0.0, 16.56], [-10.17, 1.96, 19.61], [-8.47, 0.98, 21.32], [-10.17, 1.96, 23.03], [-8.46, 0.98, 26.06], [-8.46, 2.94, 27.78], [-8.48, 0.97, 29.47], [-10.17, 3.91, 6.68], [-10.17, 5.87, 8.4], [-10.17, 3.91, 10.11], [-10.17, 5.87, 13.13], [-11.86, 4.89, 14.85], [-11.86, 2.93, 16.56], [-11.86, 4.89, 19.61], [-10.17, 3.91, 21.32], [-11.86, 4.89, 23.03], [-10.15, 3.92, 26.07], [-10.16, 5.87, 27.78], [-10.16, 3.91, 29.5], [-5.08, 0.98, 6.68], [-5.08, 2.93, 8.4], [-5.08, 0.98, 10.11], [-5.08, 2.93, 13.13], [-6.78, 1.96, 14.85], [-6.78, 0.0, 16.56], [-6.78, 1.96, 19.61], [-5.08, 0.98, 21.32], [-6.78, 1.96, 23.03], [-5.07, 0.98, 26.07], [-5.07, 2.94, 27.79], [-5.08, 0.97, 29.5], [-6.78, 3.91, 6.68], [-6.78, 5.87, 8.4], [-6.78, 3.91, 10.11], [-6.78, 5.87, 13.13], [-8.47, 4.89, 14.85], [-8.47, 2.93, 16.56], [-8.47, 4.89, 19.61], [-6.78, 3.91, 21.32], [-8.47, 4.89, 23.03], [-6.76, 3.92, 26.08], [-6.77, 5.87, 27.79], [-6.77, 3.91, 29.51], [-8.47, 6.85, 6.68], [-6.78, 0.0, 8.4], [-8.47, 6.85, 10.11], [-6.78, 0.0, 13.13], [-8.47, -0.98, 14.85], [-10.17, 5.87, 16.56], [-8.47, -0.98, 19.61], [-8.47, 6.85, 21.32], [-8.47, -0.98, 23.03], [-8.46, 6.85, 26.07], [-6.77, 0.0, 27.78], [-8.47, 6.86, 29.48], [-1.69, 0.98, 6.68], [-1.7, 2.93, 8.4], [-1.69, 0.98, 10.11], [-1.69, 2.93, 13.13], [-3.39, 1.96, 14.85], [-3.39, 0.0, 16.56], [-3.39, 1.96, 19.61], [-1.69, 0.98, 21.32], [-3.39, 1.96, 23.03], [-1.69, 0.98, 26.07], [-1.69, 2.93, 27.79], [-1.68, 0.97, 29.5], [-3.39, 3.91, 6.68], [-3.39, 5.87, 8.4], [-3.39, 3.91, 10.11], [-3.39, 5.87, 13.13], [-5.08, 4.89, 14.85], [-5.08, 2.93, 16.56], [-5.08, 4.89, 19.61], [-3.39, 3.91, 21.32], [-5.08, 4.89, 23.03], [-3.38, 3.91, 26.08], [-3.38, 5.87, 27.79], [-3.38, 3.91, 29.51], [-5.08, 6.85, 6.68], [-3.39, 0.0, 8.4], [-5.08, 6.85, 10.11], [-3.39, 0.0, 13.13], [-5.08, -0.98, 14.85], [-6.78, 5.87, 16.56], [-5.08, -0.98, 19.61], [-5.08, 6.85, 21.32], [-5.08, -0.98, 23.03], [-5.07, 6.85, 26.08], [-3.38, -0.0, 27.79], [-5.07, 6.85, 29.51], [-10.17, -1.96, 6.68], [-10.17, 0.0, 8.4], [-10.17, -1.96, 10.11], [-10.17, 0.0, 13.13], [-11.86, -0.98, 14.85], [-11.86, -2.93, 16.56], [-11.86, -0.98, 19.61], [-10.17, -1.96, 21.32], [-11.86, -0.98, 23.03], [-10.16, -1.96, 26.07], [-10.16, -0.0, 27.77], [-10.16, -1.95, 29.5], [-11.86, 0.98, 6.68], [-11.86, 2.93, 8.4], [-11.86, 0.98, 10.11], [-11.86, 2.93, 13.13], [-1.69, 4.89, 14.85], [-1.69, 2.93, 16.56], [-1.69, 4.89, 19.61], [-11.86, 0.98, 21.32], [-1.69, 4.89, 23.03], [-11.86, 0.98, 26.06], [-11.85, 2.93, 27.77], [-11.84, 0.98, 29.49], [-1.69, 6.85, 6.68], [-0.0, 0.0, 8.4], [-1.69, 6.85, 10.11], [-1.69, 8.8, 13.13], [-3.39, 7.83, 14.85], [-3.39, 5.87, 16.56], [-3.39, 7.83, 19.61], [-1.69, 6.85, 21.32], [-3.39, 7.83, 23.03], [-1.69, 6.85, 26.07], [-13.55, 5.87, 27.78], [-1.67, 6.84, 29.48], [-10.65, 3.31, 53.81], [-9.11, 1.15, 53.0], [-9.94, 5.65, 52.95], [-9.99, -1.38, 53.65], [-8.02, 6.23, 51.31], [-11.96, 2.79, 51.38], [-11.18, -1.6, 51.32], [-7.16, 1.66, 51.12], [-9.75, -1.16, 49.11], [-9.49, 5.65, 49.0], [-8.66, 1.27, 48.99], [-10.58, 3.06, 48.9], [-7.2, 1.74, 46.83], [-11.18, -1.73, 46.74], [-12.04, 2.7, 46.73], [-8.03, 5.95, 46.64], [-10.58, 3.16, 44.56], [-8.63, 1.17, 44.47], [-9.49, 5.6, 44.46], [-9.72, -1.42, 44.37], [-8.03, 6.06, 42.3], [-12.01, 2.6, 42.21], [-11.18, -1.78, 42.2], [-7.17, 1.47, 42.11], [-9.72, -1.32, 40.03], [-9.46, 5.49, 39.94], [-8.63, 1.11, 39.93], [-10.55, 2.9, 39.84], [-7.22, 1.58, 37.72], [-11.18, -1.88, 37.72], [-12.02, 2.53, 37.68], [-8.03, 5.79, 37.55], [-10.55, 3.02, 35.52], [-8.56, 1.05, 35.26], [-9.46, 5.45, 35.32], [-9.69, -1.55, 35.36], [-8.26, 5.87, 33.02], [-12.47, 2.4, 33.63], [-11.62, -2.04, 33.71], [-7.16, 1.3, 32.86], [-4.71, 4.78, 53.81], [-3.18, 2.62, 53.0], [-4.01, 7.11, 52.95], [-4.06, 0.08, 53.65], [-2.09, 7.69, 51.31], [-6.03, 4.26, 51.38], [-5.25, -0.13, 51.32], [-1.23, 3.13, 51.12], [-3.82, 0.31, 49.11], [-3.56, 7.12, 49.0], [-2.73, 2.74, 48.99], [-4.65, 4.53, 48.9], [-1.27, 3.2, 46.83], [-5.25, -0.26, 46.74], [-6.11, 4.17, 46.73], [-2.1, 7.42, 46.64], [-4.65, 4.63, 44.56], [-2.7, 2.64, 44.47], [-3.56, 7.06, 44.46], [-3.79, 0.04, 44.37], [-2.1, 7.53, 42.3], [-6.08, 4.06, 42.21], [-5.25, -0.31, 42.2], [-1.24, 2.94, 42.11], [-3.79, 0.15, 40.03], [-3.53, 6.96, 39.94], [-2.7, 2.58, 39.93], [-4.62, 4.37, 39.84], [-1.27, 3.04, 37.73], [-5.27, -0.42, 37.74], [-6.1, 4.0, 37.69], [-2.08, 7.26, 37.56], [-4.6, 4.5, 35.55], [-2.63, 2.52, 35.28], [-3.52, 6.94, 35.35], [-3.76, -0.08, 35.4], [-2.37, 7.38, 33.03], [-6.49, 3.85, 33.65], [-5.66, -0.62, 33.73], [-1.29, 2.78, 32.84]], "largest_force_eV_per_A": 0.012}, "run_times": ["structure search with the learned potential PET-MAD and D3 (212 atoms): 330 s on 16 vCPUs (AMD EPYC).", "r²SCAN+rVV10 potentials and edges of a bulk crystal in our DFT code, 2 runs (3 to 4 atoms): 5 s each on 16 vCPUs (AMD EPYC).", "HSE06 band edges of a bulk crystal in our DFT code, 2 runs (3 to 4 atoms): 8 to 15 s each on 16 vCPUs (AMD EPYC, Intel Xeon).", "r²SCAN+rVV10 relaxation of a slab in our DFT code, 3 runs (80 to 212 atoms): 45 to 406 s each on 16 vCPUs (AMD EPYC).", "r²SCAN+rVV10 single point of a slab in our DFT code (212 atoms): 314 s on 60 vCPUs (AMD EPYC).", "r²SCAN+rVV10 single point of a slab in our DFT code, 2 runs (80 to 132 atoms): 82 to 85 s each on 16 vCPUs (AMD EPYC)."]}